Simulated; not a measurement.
{"material": "P6₃mc ZnS(0001)A [4H polytype] on R-3m SnSb₂Te₄(0001)", "family": "junctions of semiconductors and insulators", "design": {"substrate": "SnSb2Te4", "film": "ZnS P6_3mc", "fit": 1}, "method": "One abrupt interface between two stoichiometric slabs in vacuum, at 0 K, with the film strained to the substrate. Indices are on the axes of each space group's standard setting. Each crystal was relaxed beforehand in r²SCAN+rVV10 in VASP. The learned potential PET-MAD ranked its faces and endings, and with D3 chose the arrangement, and but for magnetic metals and some other magnets set the film's thinning and inner displacements and each slab's far face, which DFT holds as they are. r²SCAN+rVV10 in our DFT code (PAW, 480 eV, dipole correction) relaxed up to 6 Å on each side of the interface, and the same atoms of each slab alone, for up to three pairs of endings. The values are those of the pair with the highest work of separation less the cost of its two cuts, which is the potential's less what the bare slabs gain in DFT. Band edges are those of the unstrained bulk crystals in HSE06, plus any spin–orbit shift from r²SCAN in VASP, lined up by the atoms' potentials in each slab's middle, and followed to the interface along any field there.", "check_against_measurements": {"summary": "The valence offsets were compared with published measurements on 103 pairs, whatever face was measured, and the conduction offsets on 40, many of them derived from measured gaps. They were 0.91 and 0.93 eV off (root mean square). Half of the valence offsets were within 0.38 eV, but 19 missed by over 1 eV, and the worst by 3.9 eV. Sorted afterwards, those with a face that is said to be made neutral by a partly filled plane, or with a warning of a field, did no better than predicting no change, and those with a gap of over 6 eV were about 1.2 eV off. The work and the dipole are unchecked. About a fifth of the library was added after this comparison: most of its magnets, ordered alloys and semimetals, every crystal of over 24 atoms, and those with Pr, Nd or a noble gas.", "properties": {"valence offset": {"bar": "missed, with a mean error in a change of 0.92 eV, against a bar of 0.35 and 1.76 for predicting no change", "least_change_taken_as_resolved": "0.95 eV"}, "conduction offset": {"bar": "missed, with a mean error in a change of 0.70 eV, against a bar of 0.35 and 1.42 for predicting no change", "least_change_taken_as_resolved": "0.95 eV"}}}, "warnings": ["Spin–orbit coupling may close or invert SnSb₂Te₄'s gap, which these edges don't allow for, so they may be out by a few tenths of an eV.", "Nothing tests how far the two crystals would react in time, or whether this interface could be grown. Other faces, endings or oxygen contents can give very different values."], "caution": "Some of these results are doubtful; see the notes after them.", "substrate": {"formula": "SnSb2Te4", "space_group": "R-3m", "lattice_lengths_A": [4.333, 4.333, 42.31], "face": "(0001)", "cells_in_the_ending": 1, "outer_planes_before_relaxing": "Te, Sb at 1.7 Å", "on_the_relaxed_bare_face": "each element's outermost atom lies at a depth of 0.0 Å for Te, 1.7 Å for Sb and 5.5 Å for Sn", "hse06_gap_eV": 0.22, "r2scan_rvv10_gap_without_spin_orbit_coupling_eV": 0.43, "spin_orbit_coupling_included": true, "bare_ionisation_energy_eV": 4.77, "bare_electron_affinity_eV": 4.56}, "film": {"formula": "ZnS", "space_group": "P6_3mc", "lattice_lengths_A": [3.796, 3.796, 12.425], "face": "(0001)A", "cells_in_the_ending": 4, "outer_planes_before_relaxing": "S, Zn₄ at 2.3 Å", "on_the_relaxed_bare_face": "each element's outermost atom lies at a depth of 0.0 Å for S and 1.5 Å for Zn", "note": "The lattice lengths are the unstrained crystal's, and the bare levels the strained film's.", "hse06_gap_eV": 3.44, "r2scan_rvv10_gap_without_spin_orbit_coupling_eV": 2.73, "spin_orbit_coupling_included": true, "bare_ionisation_energy_eV": 6.95, "bare_electron_affinity_eV": 3.51}, "fit": "4 cells of ZnS(0001)A on 3 of SnSb₂Te₄(0001), with [2-1-10] along [10-10], in 48.8 Å² and 106 atoms; the film is strained by −1.1% and −1.1% in the plane and +0.8% along its normal", "values": {"valence_offset_eV": -1.97, "conduction_offset_eV": 1.26, "work_of_separation_J_per_m2": 0.36, "shortest_distance_across_A": 2.56, "interface_dipole_eV": 0.21, "alignment": "straddling (type I), with the lower conduction edge in SnSb₂Te₄ and the higher valence edge in SnSb₂Te₄"}, "standard_errors": {"valence_offset_eV": 0.01, "conduction_offset_eV": 0.01, "interface_dipole_eV": 0.02, "shortest_distance_across_A": 0.01}, "definitions": {"valence_offset_eV": "The film's valence edge less the substrate's.", "conduction_offset_eV": "The film's conduction edge less the substrate's.", "work_of_separation_J_per_m2": "The energy to part the interface into two relaxed slabs, with the film still strained.", "shortest_distance_across_A": "The shortest distance between an atom of the substrate and one of the film.", "interface_dipole_eV": "How far joining raises the film's levels against the substrate's, from where a common vacuum level puts them.", "standard_errors": "Rough allowances for tied endings, a field in a slab, charge in r²SCAN's bands or a semimetal's gap on the k-mesh. They aren't statistical, and leave out the method's own error."}, "search": ["the learned potential PET-MAD, with D3's dispersion, relaxed 32 placings of 2 pairs of endings, and has a work of separation of 0.40 J/m² for this one", "SnSb₂Te₄ ends, before relaxing and in one cell of its face, in Te, Sb at 1.7 Å", "ZnS(0001)A is made neutral by a partly filled outer plane, and ends, before relaxing and in 4 cells of its face, in S, Zn₄ at 2.3 Å", "this ZnS is the 4H polytype, with four planes of anions to a repeat"], "other_endings": ["in the same DFT with ZnS ending in another arrangement of the same planes, which ranks 0.02 J/m² behind: valence offset −1.99 eV, conduction offset +1.24 eV, dipole +0.16 eV and work of separation 0.37 J/m², with a bare ionisation energy of 6.92 eV for ZnS and S–Sb nearest across (its joined cell's furthest atom, of Sb, moved 1.04 Å; less sure, for a rearranged bare slab)", "another pair of endings ties with the first, in this ranking or in the potential's alone, so its values could have come first"], "bonding": "shortest distance across 2.56 Å (S–Sb, the film's atom first); contacts within 1.17 times their covalent radii and 0.7 Å of both atoms' shortest: S–Sb 4.1 per nm² at 2.56–2.64 Å, Zn–Te 6.2 per nm² at 2.60–2.77 Å", "structure": {"cell_A": [[0.0, 7.505, 0.0], [-6.499, -3.752, 0.0], [0.0, 0.0, 64.0]], "symbols": "Te Sb Te Sn Te Sb Te Te Sb Te Sn Te Sb Te Te Sb Te Sn Te Sb Te Te Sb Te Sn Te Sb Te Te Sb Te Sn Te Sb Te Te Sb Te Sn Te Sb Te S S S Zn Zn Zn Zn S S S S Zn Zn Zn Zn S S S S Zn Zn Zn Zn S S S S Zn Zn Zn Zn S S S S Zn Zn Zn Zn S S S S Zn Zn Zn Zn S S S S Zn Zn Zn Zn S S S S Zn Zn Zn Zn S", "substrate_atoms": 42, "positions_from_the_learned_potential_A": [[-2.16, 1.25, 6.58], [-4.33, 0.01, 8.24], [-4.33, 2.5, 10.23], [-2.17, 1.25, 12.1], [-4.33, 0.0, 13.98], [-4.33, 2.5, 15.96], [-2.17, 1.25, 17.61], [-4.33, 0.0, 20.69], [-4.33, 2.5, 22.35], [-2.17, 1.25, 24.32], [-4.33, -0.0, 26.2], [-4.34, 2.56, 28.16], [-1.83, 0.74, 30.55], [-2.58, 2.92, 32.09], [-4.33, -2.5, 6.58], [-6.5, -3.75, 8.24], [-0.0, 2.5, 10.23], [-4.33, 5.0, 12.1], [-6.5, 3.75, 13.98], [-0.0, 2.5, 15.96], [-4.33, 5.0, 17.61], [-6.5, 3.75, 20.69], [-6.5, -1.25, 22.35], [-4.33, 5.0, 24.32], [0.0, 0.0, 26.2], [-0.11, 2.43, 28.41], [-4.3, 5.02, 29.68], [-5.01, 0.09, 32.02], [-6.5, 1.25, 6.58], [-2.16, 3.76, 8.24], [-2.17, -1.25, 10.23], [-6.5, 1.25, 12.1], [-2.17, 3.75, 13.98], [-2.17, 6.25, 15.96], [-0.0, 5.0, 17.61], [-2.17, 3.75, 20.69], [-2.17, 6.25, 22.35], [-0.0, 5.0, 24.32], [-2.17, 3.75, 26.2], [-2.15, -1.24, 27.77], [-0.79, 4.84, 30.89], [-5.87, 3.89, 31.83], [-5.38, 4.33, 57.42], [-5.38, 0.65, 57.42], [-2.2, 2.49, 57.42], [-0.86, 0.98, 56.47], [-0.86, 3.99, 56.47], [-4.32, 2.49, 56.51], [-4.75, -1.26, 56.47], [-1.07, 0.61, 54.19], [-1.07, 4.37, 54.2], [-4.32, 2.49, 54.16], [-4.31, -1.27, 54.2], [-5.39, 4.35, 53.38], [-5.39, 0.62, 53.38], [-2.16, 2.49, 53.38], [-2.15, 6.24, 53.39], [-5.39, 4.36, 51.06], [-5.39, 0.61, 51.06], [-2.14, 2.49, 51.06], [-2.14, 6.24, 51.06], [-6.48, -1.27, 50.25], [-6.48, 2.49, 50.25], [-3.23, 4.36, 50.25], [-3.23, 0.61, 50.25], [-6.48, -1.27, 47.92], [-6.48, 2.48, 47.92], [-3.23, 4.36, 47.92], [-3.23, 0.61, 47.92], [-5.4, 4.36, 47.12], [-5.4, 0.61, 47.12], [-2.15, 2.48, 47.12], [-2.15, 6.24, 47.12], [-5.39, 4.36, 44.8], [-5.39, 0.61, 44.8], [-2.14, 2.48, 44.8], [-2.14, 6.24, 44.8], [-1.06, 0.61, 43.99], [-1.06, 4.36, 43.99], [-4.31, 2.48, 43.99], [-4.31, -1.27, 43.99], [-1.05, 0.61, 41.66], [-1.05, 4.36, 41.66], [-4.3, 2.49, 41.66], [-4.3, -1.27, 41.66], [-5.39, 4.36, 40.86], [-5.39, 0.61, 40.86], [-2.14, 2.49, 40.86], [-2.14, 6.24, 40.86], [-5.41, 4.35, 38.53], [-5.39, 0.59, 38.53], [-2.14, 2.5, 38.53], [-2.13, 6.23, 38.52], [-6.48, -1.28, 37.73], [-6.46, 2.46, 37.72], [-3.25, 4.37, 37.73], [-3.21, 0.61, 37.76], [-6.47, -1.28, 35.4], [-6.41, 2.43, 35.38], [-3.28, 4.41, 35.39], [-3.19, 0.63, 35.43], [-5.45, 4.35, 34.51], [-5.33, 0.55, 34.53], [-2.14, 2.53, 34.66], [-2.09, 6.26, 34.66], [-2.32, -1.24, 32.37]], "relaxed_positions_A": [[-2.16, 1.25, 6.58], [-4.33, 0.01, 8.24], [-4.33, 2.5, 10.23], [-2.17, 1.25, 12.1], [-4.33, 0.0, 13.98], [-4.33, 2.5, 15.96], [-2.17, 1.25, 17.61], [-4.33, 0.0, 20.69], [-4.33, 2.5, 22.35], [-2.17, 1.25, 24.32], [-4.33, 0.0, 26.2], [-4.35, 2.53, 28.2], [-1.92, 0.66, 30.72], [-2.53, 2.97, 32.1], [-4.33, -2.5, 6.58], [-6.5, -3.75, 8.24], [-0.0, 2.5, 10.23], [-4.33, 5.0, 12.1], [-6.5, 3.75, 13.98], [0.0, 2.5, 15.96], [-4.33, 5.0, 17.61], [-6.5, 3.75, 20.69], [-6.5, -1.25, 22.35], [-4.33, 5.0, 24.32], [0.0, 0.0, 26.2], [-0.11, 2.43, 28.39], [-4.31, 5.03, 29.61], [-4.97, -0.01, 32.07], [-6.5, 1.25, 6.58], [-2.16, 3.76, 8.24], [-2.17, -1.25, 10.23], [-6.5, 1.25, 12.1], [-2.17, 3.75, 13.98], [-2.17, 6.25, 15.96], [0.0, 5.0, 17.61], [-2.17, 3.75, 20.69], [-2.17, 6.25, 22.35], [0.0, 5.0, 24.32], [-2.17, 3.75, 26.2], [-2.16, -1.24, 27.8], [-0.64, 4.91, 30.93], [-5.85, 3.88, 31.82], [-5.39, 4.31, 57.45], [-5.39, 0.64, 57.45], [-2.21, 2.47, 57.45], [-0.87, 0.97, 56.49], [-0.87, 3.98, 56.49], [-4.33, 2.48, 56.53], [-4.75, -1.28, 56.49], [-1.08, 0.59, 54.22], [-1.08, 4.35, 54.22], [-4.32, 2.47, 54.19], [-4.32, -1.28, 54.22], [-5.4, 4.34, 53.4], [-5.4, 0.61, 53.4], [-2.17, 2.47, 53.4], [-2.16, 6.23, 53.42], [-5.4, 4.35, 51.09], [-5.4, 0.6, 51.09], [-2.15, 2.47, 51.09], [-2.15, 6.22, 51.09], [-6.48, -1.28, 50.28], [-6.48, 2.47, 50.28], [-3.24, 4.35, 50.28], [-3.24, 0.6, 50.28], [-6.49, -1.28, 47.95], [-6.49, 2.47, 47.95], [-3.24, 4.35, 47.95], [-3.24, 0.59, 47.95], [-5.4, 4.35, 47.14], [-5.4, 0.59, 47.14], [-2.15, 2.47, 47.14], [-2.15, 6.22, 47.14], [-5.4, 4.35, 44.82], [-5.4, 0.59, 44.82], [-2.15, 2.47, 44.82], [-2.15, 6.22, 44.82], [-1.06, 0.59, 44.02], [-1.06, 4.35, 44.02], [-4.31, 2.47, 44.02], [-4.31, -1.28, 44.02], [-1.06, 0.6, 41.69], [-1.06, 4.35, 41.69], [-4.31, 2.47, 41.69], [-4.31, -1.28, 41.69], [-5.39, 4.35, 40.88], [-5.39, 0.6, 40.88], [-2.14, 2.47, 40.88], [-2.14, 6.22, 40.88], [-5.41, 4.34, 38.57], [-5.39, 0.58, 38.56], [-2.15, 2.5, 38.56], [-2.13, 6.22, 38.56], [-6.48, -1.29, 37.75], [-6.46, 2.45, 37.75], [-3.26, 4.37, 37.75], [-3.21, 0.61, 37.78], [-6.48, -1.29, 35.42], [-6.42, 2.42, 35.42], [-3.3, 4.4, 35.42], [-3.18, 0.64, 35.46], [-5.46, 4.34, 34.53], [-5.32, 0.55, 34.58], [-2.14, 2.54, 34.66], [-2.09, 6.26, 34.71], [-2.29, -1.33, 32.42]], "largest_force_eV_per_A": 0.054}, "notes_on_the_results": {"known_limit": "Our DFT code often warns that a k-mesh, which is shifted off Γ, lacks the crystal's symmetry. For 107 bulk crystals with that warning, the HSE06 gaps were within 0.1 eV of VASP's. Its effect on the slabs is untested. ", "warnings": ["ZnS's bare levels, and so the dipole, are those of its partly filled plane, and may be far from a real surface's. So may the line-up, where the crystals hardly bond.", "Alone, the slab of ZnS has rearranged, moving an atom of S by 2.3 Å. Its bare levels are that slab's, and the work is measured against it."]}, "run_times": ["structure search with the learned potential PET-MAD and D3 (106 atoms): 219 s on 16 vCPUs (AMD EPYC).", "r²SCAN+rVV10 potentials and edges of a bulk crystal in our DFT code, 2 runs (7 to 8 atoms): 6 to 7 s each on 16 vCPUs (AMD EPYC).", "HSE06 band edges of a bulk crystal in our DFT code, 2 runs (7 to 8 atoms): 11 to 20 s each on 16 vCPUs (AMD EPYC, Intel Xeon).", "r²SCAN+rVV10 relaxation of a slab in our DFT code, 5 runs (42 to 106 atoms): 76 to 520 s each on 16 vCPUs (AMD EPYC, Intel Xeon).", "r²SCAN+rVV10 single point of a slab in our DFT code, 5 runs (42 to 106 atoms): 21 to 197 s each on 16 vCPUs (AMD EPYC)."]}